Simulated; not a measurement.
{"material": "P6₃/mmc MoS₂(0001) on R-3m AgInO₂(11-20)", "family": "junctions of semiconductors and insulators", "design": {"substrate": "AgInO2", "film": "MoS2", "fit": 1}, "method": "One abrupt interface between two stoichiometric slabs in vacuum, at 0 K, with the film strained to the substrate. Indices are on the axes of each space group's standard setting. Each crystal was relaxed beforehand in r²SCAN+rVV10 in VASP. The learned potential PET-MAD ranked its faces and endings, and with D3 chose the arrangement, and but for magnetic metals and some other magnets set the film's thinning and inner displacements and each slab's far face, which DFT holds as they are. r²SCAN+rVV10 in our DFT code (PAW, 480 eV, dipole correction) relaxed up to 6 Å on each side of the interface, and the same atoms of each slab alone, for up to three pairs of endings. The values are those of the pair with the highest work of separation less the cost of its two cuts, which is the potential's less what the bare slabs gain in DFT. Band edges are those of the unstrained bulk crystals in HSE06, plus any spin–orbit shift from r²SCAN in VASP, lined up by the atoms' potentials in each slab's middle, and followed to the interface along any field there.", "check_against_measurements": {"summary": "The valence offsets were compared with published measurements on 103 pairs, whatever face was measured, and the conduction offsets on 40, many of them derived from measured gaps. They were 0.91 and 0.93 eV off (root mean square). Half of the valence offsets were within 0.38 eV, but 19 missed by over 1 eV, and the worst by 3.9 eV. Sorted afterwards, those with a face that is said to be made neutral by a partly filled plane, or with a warning of a field, did no better than predicting no change, and those with a gap of over 6 eV were about 1.2 eV off. The work and the dipole are unchecked. About a fifth of the library was added after this comparison: most of its magnets, ordered alloys and semimetals, every crystal of over 24 atoms, and those with Pr, Nd or a noble gas.", "properties": {"valence offset": {"bar": "missed, with a mean error in a change of 0.92 eV, against a bar of 0.35 and 1.76 for predicting no change", "least_change_taken_as_resolved": "0.95 eV"}, "conduction offset": {"bar": "missed, with a mean error in a change of 0.70 eV, against a bar of 0.35 and 1.42 for predicting no change", "least_change_taken_as_resolved": "0.95 eV"}}}, "known_limit": "Our DFT code often warns that a k-mesh, which is shifted off Γ, lacks the crystal's symmetry. For 107 bulk crystals with that warning, the HSE06 gaps were within 0.1 eV of VASP's. Its effect on the slabs is untested.", "warnings": ["Nothing tests how far the two crystals would react in time, or whether this interface could be grown. Other faces, endings or oxygen contents can give very different values."], "substrate": {"formula": "AgInO2", "space_group": "R-3m", "lattice_lengths_A": [3.275, 3.275, 18.912], "face": "(11-20)", "cells_in_the_ending": 1, "outer_planes_before_relaxing": "AgInO₂, AgInO₂ at 1.6 Å", "on_the_relaxed_bare_face": "each element's outermost atom lies at a depth of 0.0 Å for O, 0.1 Å for In and 0.2 Å for Ag", "hse06_gap_eV": 1.62, "r2scan_rvv10_gap_without_spin_orbit_coupling_eV": 0.7, "spin_orbit_coupling_included": true, "bare_ionisation_energy_eV": 5.87, "bare_electron_affinity_eV": 4.25}, "film": {"formula": "MoS2", "space_group": "P6_3/mmc", "lattice_lengths_A": [3.175, 3.175, 12.402], "face": "(0001)", "cells_in_the_ending": 1, "outer_planes_before_relaxing": "S, Mo at 1.6 Å", "on_the_relaxed_bare_face": "each element's outermost atom lies at a depth of 0.0 Å for S and 1.5 Å for Mo", "note": "The lattice lengths are the unstrained crystal's, and the bare levels the strained film's.", "hse06_gap_eV": 1.45, "r2scan_rvv10_gap_without_spin_orbit_coupling_eV": 1.01, "spin_orbit_coupling_included": true, "bare_ionisation_energy_eV": 5.79, "bare_electron_affinity_eV": 4.34}, "fit": "8 cells of MoS₂(0001) on 2 of AgInO₂(11-20), with [11-20] along [1-10-1], in 71.5 Å² and 208 atoms; the film is strained by +3.7% and −1.2% in the plane and +0.0% along its normal", "values": {"valence_offset_eV": -0.04, "conduction_offset_eV": -0.21, "work_of_separation_J_per_m2": 0.49, "shortest_distance_across_A": 2.8, "interface_dipole_eV": -0.12, "alignment": "between types I and II, as the two valence edges are nearly level"}, "standard_errors": {}, "definitions": {"valence_offset_eV": "The film's valence edge less the substrate's.", "conduction_offset_eV": "The film's conduction edge less the substrate's.", "work_of_separation_J_per_m2": "The energy to part the interface into two relaxed slabs, with the film still strained.", "shortest_distance_across_A": "The shortest distance between an atom of the substrate and one of the film.", "interface_dipole_eV": "How far joining raises the film's levels against the substrate's, from where a common vacuum level puts them."}, "search": ["the learned potential PET-MAD, with D3's dispersion, relaxed 32 placings, and has a work of separation of 0.58 J/m² for this one", "AgInO₂ ends, before relaxing and in one cell of its face, in AgInO₂, AgInO₂ at 1.6 Å", "MoS₂ ends, before relaxing and in one cell of its face, in S, Mo at 1.6 Å"], "other_endings": [], "bonding": "shortest distance across 2.80 Å (S–In, the film's atom first); contacts within 1.17 times their covalent radii and 0.7 Å of both atoms' shortest: S–In 1.4 per nm² at 2.80 Å", "structure": {"cell_A": [[1.891, 6.304, 0.0], [-11.347, 0.0, 0.0], [0.0, 0.0, 60.48]], "symbols": "Ag In O O Ag In O O Ag In O O Ag In O O Ag In O O Ag In O O Ag In O O Ag In O O Ag In O O Ag In O O Ag In O O Ag In O O Ag In O O Ag In O O Ag In O O Ag In O O Ag In O O Ag In O O Ag In O O Ag In O O Ag In O O Ag In O O Ag In O O Ag In O O Ag In O O Ag In O O Ag In O O Ag In O O S Mo S S Mo S S Mo S S Mo S S Mo S S Mo S S Mo S S Mo S S Mo S S Mo S S Mo S S Mo S S Mo S S Mo S S Mo S S Mo S S Mo S S Mo S S Mo S S Mo S S Mo S S Mo S S Mo S S Mo S S Mo S S Mo S S Mo S S Mo S S Mo S S Mo S S Mo S S Mo S", "substrate_atoms": 112, "positions_from_the_learned_potential_A": [[-0.94, 6.29, 7.72], [-10.4, 3.14, 7.65], [-0.76, 4.2, 7.51], [-3.02, 2.08, 7.52], [-9.45, 6.3, 9.32], [-1.89, 3.15, 9.06], [-3.73, 4.24, 9.2], [-0.05, 2.05, 9.21], [-0.94, 6.3, 10.8], [-10.4, 3.15, 10.81], [-0.94, 4.22, 10.77], [-2.84, 2.08, 10.78], [1.89, 6.3, 12.41], [-1.89, 3.15, 12.41], [-3.78, 4.23, 12.41], [-0.0, 2.07, 12.41], [-0.95, 6.3, 14.05], [0.95, 3.15, 14.05], [-0.95, 4.23, 14.05], [-2.84, 2.07, 14.05], [1.89, 6.3, 15.69], [-1.89, 3.15, 15.69], [-3.78, 4.23, 15.69], [-0.0, 2.07, 15.69], [-0.95, 6.3, 17.33], [0.95, 3.15, 17.33], [-0.95, 4.23, 17.33], [-2.84, 2.07, 17.33], [1.89, 6.3, 18.97], [-1.89, 3.15, 18.97], [-3.78, 4.23, 18.97], [-0.0, 2.07, 18.97], [-0.95, 6.3, 20.6], [0.95, 3.15, 20.6], [-0.95, 4.23, 20.6], [-2.84, 2.07, 20.6], [1.89, 6.3, 22.24], [-1.89, 3.15, 22.24], [-3.78, 4.23, 22.24], [-0.0, 2.07, 22.24], [-0.95, 6.3, 23.88], [0.95, 3.15, 23.88], [-0.95, 4.23, 23.88], [-2.84, 2.07, 23.88], [-11.34, 0.0, 25.52], [-1.89, 3.15, 25.5], [-3.78, 4.21, 25.51], [0.0, 2.09, 25.5], [-0.94, 6.3, 27.02], [-10.4, 3.16, 27.22], [-0.92, 4.25, 27.11], [-2.86, 2.05, 27.1], [-3.81, 6.28, 28.58], [-1.89, 3.15, 28.68], [-3.63, 4.2, 28.7], [-0.15, 2.09, 28.71], [-6.62, 6.29, 7.72], [-4.73, 3.14, 7.65], [-6.44, 4.2, 7.51], [-8.69, 2.08, 7.52], [-3.78, 6.3, 9.32], [-7.56, 3.15, 9.06], [-9.41, 4.24, 9.2], [-5.72, 2.05, 9.21], [-6.61, 6.3, 10.8], [-4.73, 3.15, 10.81], [-6.62, 4.22, 10.77], [-8.51, 2.08, 10.78], [-3.78, 6.3, 12.41], [-7.56, 3.15, 12.41], [-9.46, 4.23, 12.41], [-5.67, 2.07, 12.41], [-6.62, 6.3, 14.05], [-4.73, 3.15, 14.05], [-6.62, 4.23, 14.05], [-8.51, 2.07, 14.05], [-3.78, 6.3, 15.69], [-7.56, 3.15, 15.69], [-9.46, 4.23, 15.69], [-5.67, 2.07, 15.69], [-6.62, 6.3, 17.33], [-4.73, 3.15, 17.33], [-6.62, 4.23, 17.33], [-8.51, 2.07, 17.33], [-3.78, 6.3, 18.97], [-7.56, 3.15, 18.97], [-9.46, 4.23, 18.97], [-5.67, 2.07, 18.97], [-6.62, 6.3, 20.6], [-4.73, 3.15, 20.6], [-6.62, 4.23, 20.6], [-8.51, 2.07, 20.6], [-3.78, 6.3, 22.24], [-7.56, 3.15, 22.24], [-9.46, 4.23, 22.24], [-5.67, 2.07, 22.24], [-6.62, 6.3, 23.88], [-4.73, 3.15, 23.88], [-6.62, 4.23, 23.88], [-8.51, 2.07, 23.88], [-3.78, 6.3, 25.51], [-7.56, 3.15, 25.5], [-9.45, 4.22, 25.5], [-5.67, 2.08, 25.5], [-8.5, 0.0, 27.01], [-4.73, 3.13, 27.21], [-6.58, 4.25, 27.1], [-8.54, 2.06, 27.1], [-11.31, 0.02, 28.58], [-7.56, 3.16, 28.68], [-9.27, 4.25, 28.69], [-5.87, 2.04, 28.68], [-1.45, 1.16, 52.97], [-1.83, 3.0, 51.42], [-1.45, 1.16, 49.88], [-1.84, 2.99, 46.83], [-1.46, 1.16, 45.28], [-1.84, 2.99, 43.74], [-1.46, 1.16, 40.63], [-1.84, 2.99, 39.08], [-1.46, 1.16, 37.54], [-1.86, 3.0, 34.51], [-1.48, 1.15, 32.97], [-1.87, 3.01, 31.46], [-3.58, 3.53, 52.97], [-3.96, 5.36, 51.42], [-3.58, 3.53, 49.88], [-3.97, 5.36, 46.83], [-3.59, 3.52, 45.28], [-3.97, 5.36, 43.74], [-3.58, 3.52, 40.63], [-3.96, 5.36, 39.08], [-3.58, 3.52, 37.54], [-4.01, 5.38, 34.52], [-3.62, 3.55, 32.98], [-3.98, 5.39, 31.44], [-0.5, 4.31, 52.97], [-0.89, 6.15, 51.42], [-0.51, 4.32, 49.88], [-0.9, 6.14, 46.83], [-0.52, 4.31, 45.28], [-0.9, 6.14, 43.74], [-0.51, 4.31, 40.63], [-0.89, 6.14, 39.08], [-0.51, 4.31, 37.54], [-0.91, 6.16, 34.53], [-0.53, 4.33, 32.98], [-0.92, 6.15, 31.42], [-4.52, 0.37, 52.97], [-4.9, 2.21, 51.42], [-4.52, 0.38, 49.88], [-4.92, 2.2, 46.83], [-4.54, 0.37, 45.28], [-4.92, 2.2, 43.74], [-4.53, 0.37, 40.63], [-4.91, 2.2, 39.08], [-4.53, 0.37, 37.54], [-4.94, 2.23, 34.53], [-4.55, 0.39, 32.98], [-4.91, 2.22, 31.44], [-6.65, 2.74, 52.97], [-7.03, 4.57, 51.42], [-6.65, 2.74, 49.88], [-7.04, 4.57, 46.83], [-6.66, 2.73, 45.28], [-7.04, 4.57, 43.74], [-6.66, 2.73, 40.63], [-7.04, 4.57, 39.08], [-6.66, 2.73, 37.54], [-7.06, 4.59, 34.5], [-6.67, 2.75, 32.96], [-7.06, 4.57, 31.41], [-5.7, 5.89, 52.97], [-7.98, 1.42, 51.42], [-5.71, 5.89, 49.88], [-7.99, 1.42, 46.83], [-5.72, 5.89, 45.28], [-7.99, 1.42, 43.74], [-5.71, 5.89, 40.63], [-7.98, 1.42, 39.08], [-5.71, 5.89, 37.54], [-8.01, 1.43, 34.5], [-5.73, 5.91, 32.96], [-8.01, 1.44, 31.41], [-9.72, 1.95, 52.97], [-10.1, 3.78, 51.42], [-9.72, 1.95, 49.88], [-10.12, 3.78, 46.83], [-9.74, 1.95, 45.28], [-10.12, 3.78, 43.74], [-9.73, 1.95, 40.63], [-10.11, 3.78, 39.08], [-9.73, 1.95, 37.54], [-10.13, 3.79, 34.52], [-9.76, 1.96, 32.96], [-10.16, 3.79, 31.43], [-8.78, 5.1, 52.97], [-11.05, 0.63, 51.42], [-8.78, 5.1, 49.88], [-11.06, 0.63, 46.83], [-8.79, 5.1, 45.28], [-11.06, 0.63, 43.74], [-8.78, 5.1, 40.63], [-11.06, 0.63, 39.08], [-8.78, 5.1, 37.54], [-11.08, 0.63, 34.51], [-8.81, 5.1, 32.96], [-11.08, 0.63, 31.43]], "relaxed_positions_A": [[-0.94, 6.29, 7.72], [-10.4, 3.14, 7.65], [-0.76, 4.2, 7.51], [-3.02, 2.08, 7.52], [-9.45, 6.3, 9.32], [-1.89, 3.15, 9.06], [-3.73, 4.24, 9.2], [-0.05, 2.05, 9.21], [-0.94, 6.3, 10.8], [-10.4, 3.15, 10.81], [-0.94, 4.22, 10.77], [-2.84, 2.08, 10.78], [1.89, 6.3, 12.41], [-1.89, 3.15, 12.41], [-3.78, 4.23, 12.41], [0.0, 2.07, 12.41], [-0.95, 6.3, 14.05], [0.95, 3.15, 14.05], [-0.95, 4.23, 14.05], [-2.84, 2.07, 14.05], [1.89, 6.3, 15.69], [-1.89, 3.15, 15.69], [-3.78, 4.23, 15.69], [0.0, 2.07, 15.69], [-0.95, 6.3, 17.33], [0.95, 3.15, 17.33], [-0.95, 4.23, 17.33], [-2.84, 2.07, 17.33], [1.89, 6.3, 18.97], [-1.89, 3.15, 18.97], [-3.78, 4.23, 18.97], [0.0, 2.07, 18.97], [-0.95, 6.3, 20.6], [0.95, 3.15, 20.6], [-0.95, 4.23, 20.6], [-2.84, 2.07, 20.6], [1.89, 6.3, 22.24], [-1.89, 3.15, 22.24], [-3.78, 4.23, 22.24], [0.0, 2.07, 22.24], [-0.95, 6.3, 23.88], [0.95, 3.15, 23.88], [-0.95, 4.23, 23.88], [-2.84, 2.07, 23.88], [-11.34, 0.0, 25.5], [-1.89, 3.15, 25.49], [-3.78, 4.22, 25.52], [0.0, 2.09, 25.52], [-0.94, 6.3, 27.02], [-10.4, 3.16, 27.22], [-0.91, 4.25, 27.11], [-2.86, 2.04, 27.11], [-3.81, 6.29, 28.56], [-1.89, 3.15, 28.66], [-3.63, 4.2, 28.73], [-0.13, 2.11, 28.76], [-6.62, 6.29, 7.72], [-4.73, 3.14, 7.65], [-6.44, 4.2, 7.51], [-8.69, 2.08, 7.52], [-3.78, 6.3, 9.32], [-7.56, 3.15, 9.06], [-9.41, 4.24, 9.2], [-5.72, 2.05, 9.21], [-6.61, 6.3, 10.8], [-4.73, 3.15, 10.81], [-6.62, 4.22, 10.77], [-8.51, 2.08, 10.78], [-3.78, 6.3, 12.41], [-7.56, 3.15, 12.41], [-9.46, 4.23, 12.41], [-5.67, 2.07, 12.41], [-6.62, 6.3, 14.05], [-4.73, 3.15, 14.05], [-6.62, 4.23, 14.05], [-8.51, 2.07, 14.05], [-3.78, 6.3, 15.69], [-7.56, 3.15, 15.69], [-9.46, 4.23, 15.69], [-5.67, 2.07, 15.69], [-6.62, 6.3, 17.33], [-4.73, 3.15, 17.33], [-6.62, 4.23, 17.33], [-8.51, 2.07, 17.33], [-3.78, 6.3, 18.97], [-7.56, 3.15, 18.97], [-9.46, 4.23, 18.97], [-5.67, 2.07, 18.97], [-6.62, 6.3, 20.6], [-4.73, 3.15, 20.6], [-6.62, 4.23, 20.6], [-8.51, 2.07, 20.6], [-3.78, 6.3, 22.24], [-7.56, 3.15, 22.24], [-9.46, 4.23, 22.24], [-5.67, 2.07, 22.24], [-6.62, 6.3, 23.88], [-4.73, 3.15, 23.88], [-6.62, 4.23, 23.88], [-8.51, 2.07, 23.88], [-3.78, 6.3, 25.5], [-7.56, 3.15, 25.49], [-9.46, 4.22, 25.52], [-5.67, 2.08, 25.52], [-8.5, 0.0, 27.02], [-4.73, 3.14, 27.21], [-6.58, 4.25, 27.11], [-8.54, 2.05, 27.11], [-11.31, 0.02, 28.55], [-7.56, 3.16, 28.67], [-9.27, 4.25, 28.72], [-5.86, 2.06, 28.72], [-1.51, 1.19, 53.03], [-1.9, 3.02, 51.48], [-1.52, 1.19, 49.94], [-1.91, 3.02, 46.89], [-1.53, 1.19, 45.34], [-1.91, 3.02, 43.8], [-1.52, 1.19, 40.69], [-1.9, 3.02, 39.14], [-1.52, 1.19, 37.6], [-1.86, 3.0, 34.51], [-1.48, 1.16, 32.96], [-1.88, 3.01, 31.45], [-3.64, 3.55, 53.03], [-4.02, 5.39, 51.48], [-3.64, 3.55, 49.94], [-4.04, 5.38, 46.89], [-3.66, 3.55, 45.34], [-4.04, 5.38, 43.8], [-3.65, 3.55, 40.69], [-4.03, 5.38, 39.14], [-3.65, 3.55, 37.6], [-4.01, 5.39, 34.51], [-3.62, 3.55, 32.98], [-3.98, 5.38, 31.43], [-0.57, 4.34, 53.03], [-0.95, 6.17, 51.48], [-0.57, 4.34, 49.94], [-0.96, 6.17, 46.89], [-0.58, 4.34, 45.34], [-0.96, 6.17, 43.8], [-0.58, 4.34, 40.69], [-0.96, 6.17, 39.14], [-0.58, 4.34, 37.6], [-0.91, 6.16, 34.51], [-0.53, 4.33, 32.97], [-0.92, 6.16, 31.41], [-4.59, 0.4, 53.03], [-4.97, 2.23, 51.48], [-4.59, 0.4, 49.94], [-4.98, 2.23, 46.89], [-4.6, 0.4, 45.34], [-4.98, 2.23, 43.8], [-4.59, 0.4, 40.69], [-4.97, 2.23, 39.14], [-4.59, 0.4, 37.6], [-4.95, 2.23, 34.52], [-4.56, 0.39, 32.97], [-4.91, 2.23, 31.42], [-6.72, 2.76, 53.03], [-7.1, 4.6, 51.48], [-6.72, 2.77, 49.94], [-7.11, 4.6, 46.89], [-6.73, 2.76, 45.34], [-7.11, 4.6, 43.8], [-6.72, 2.76, 40.69], [-7.1, 4.6, 39.14], [-6.72, 2.76, 37.6], [-7.06, 4.58, 34.48], [-6.67, 2.75, 32.94], [-7.07, 4.58, 31.39], [-5.77, 5.92, 53.03], [-8.04, 1.45, 51.48], [-5.77, 5.92, 49.94], [-8.05, 1.44, 46.89], [-5.78, 5.91, 45.34], [-8.06, 1.44, 43.8], [-5.78, 5.91, 40.69], [-8.05, 1.44, 39.14], [-5.78, 5.91, 37.6], [-8.01, 1.43, 34.48], [-5.73, 5.91, 32.94], [-8.02, 1.45, 31.39], [-9.79, 1.98, 53.03], [-10.17, 3.81, 51.48], [-9.79, 1.98, 49.94], [-10.18, 3.81, 46.89], [-9.8, 1.97, 45.34], [-10.18, 3.81, 43.8], [-9.79, 1.97, 40.69], [-10.18, 3.81, 39.14], [-9.79, 1.97, 37.6], [-10.13, 3.79, 34.51], [-9.77, 1.96, 32.95], [-10.16, 3.79, 31.41], [-8.84, 5.13, 53.03], [-11.12, 0.66, 51.48], [-8.84, 5.13, 49.94], [-11.13, 0.66, 46.89], [-8.86, 5.13, 45.34], [-11.13, 0.66, 43.8], [-8.85, 5.13, 40.69], [-11.12, 0.66, 39.14], [-8.85, 5.13, 37.6], [-11.08, 0.63, 34.5], [-8.82, 5.11, 32.95], [-11.09, 0.63, 31.41]], "largest_force_eV_per_A": 0.024}, "run_times": ["structure search with the learned potential PET-MAD and D3 (208 atoms): 339 s on 16 vCPUs (AMD EPYC).", "r²SCAN+rVV10 potentials and edges of a bulk crystal in our DFT code, 2 runs (4 to 6 atoms): 5 to 7 s each on 16 vCPUs (Intel Xeon).", "HSE06 band edges of a bulk crystal in our DFT code, 2 runs (4 to 6 atoms): 6 s each on 16 vCPUs (AMD EPYC).", "r²SCAN+rVV10 relaxation of a slab in our DFT code, 3 runs (96 to 208 atoms): 99 to 854 s each on 16 vCPUs (AMD EPYC, Intel Xeon).", "r²SCAN+rVV10 single point of a slab in our DFT code, 3 runs (96 to 208 atoms): 30 to 365 s each on 16 vCPUs (AMD EPYC, Intel Xeon)."]}